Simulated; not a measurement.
{"material": "Pbam Pb₃O₄(110) on P-3m1 Pd₃P₂S₈(0001)", "family": "junctions of semiconductors and insulators", "design": {"substrate": "Pd3P2S8", "film": "Pb3O4", "fit": 1}, "method": "One abrupt interface between two stoichiometric slabs in vacuum, at 0 K, with the film strained to the substrate. Indices are on the axes of each space group's standard setting. Each crystal was relaxed beforehand in r²SCAN+rVV10 in VASP. The learned potential PET-MAD ranked its faces and endings, and with D3 chose the arrangement, and but for magnetic metals and some other magnets set the film's thinning and inner displacements and each slab's far face, which DFT holds as they are. r²SCAN+rVV10 in our DFT code (PAW, 480 eV, dipole correction) relaxed up to 6 Å on each side of the interface, and the same atoms of each slab alone, for up to three pairs of endings. The values are those of the pair with the highest work of separation less the cost of its two cuts, which is the potential's less what the bare slabs gain in DFT. Band edges are those of the unstrained bulk crystals in HSE06, plus any spin–orbit shift from r²SCAN in VASP, lined up by the atoms' potentials in each slab's middle, and followed to the interface along any field there.", "check_against_measurements": {"summary": "The valence offsets were compared with published measurements on 103 pairs, whatever face was measured, and the conduction offsets on 40, many of them derived from measured gaps. They were 0.91 and 0.93 eV off (root mean square). Half of the valence offsets were within 0.38 eV, but 19 missed by over 1 eV, and the worst by 3.9 eV. Sorted afterwards, those with a face that is said to be made neutral by a partly filled plane, or with a warning of a field, did no better than predicting no change, and those with a gap of over 6 eV were about 1.2 eV off. The work and the dipole are unchecked. About a fifth of the library was added after this comparison: most of its magnets, ordered alloys and semimetals, every crystal of over 24 atoms, and those with Pr, Nd or a noble gas.", "properties": {"valence offset": {"bar": "missed, with a mean error in a change of 0.92 eV, against a bar of 0.35 and 1.76 for predicting no change", "least_change_taken_as_resolved": "0.95 eV"}, "conduction offset": {"bar": "missed, with a mean error in a change of 0.70 eV, against a bar of 0.35 and 1.42 for predicting no change", "least_change_taken_as_resolved": "0.95 eV"}}}, "warnings": ["Nothing tests how far the two crystals would react in time, or whether this interface could be grown. Other faces, endings or oxygen contents can give very different values."], "substrate": {"formula": "Pd3P2S8", "space_group": "P-3m1", "lattice_lengths_A": [6.863, 6.863, 7.261], "face": "(0001)", "cells_in_the_ending": 1, "outer_planes_before_relaxing": "S, P at 1.9 Å, S₃ at 3.0 Å", "on_the_relaxed_bare_face": "each element's outermost atom lies at a depth of 0.0 Å for S, 1.9 Å for P and 4.3 Å for Pd", "hse06_gap_eV": 2.52, "r2scan_rvv10_gap_without_spin_orbit_coupling_eV": 1.69, "spin_orbit_coupling_included": true, "bare_ionisation_energy_eV": 7.01, "bare_electron_affinity_eV": 4.49}, "film": {"formula": "Pb3O4", "space_group": "Pbam", "lattice_lengths_A": [6.808, 9.883, 3.439], "face": "(110)", "cells_in_the_ending": 1, "outer_planes_before_relaxing": "Pb₂O, O at 0.5 Å, O₂ at 1.6 Å, Pb₂O at 2.0 Å", "on_the_relaxed_bare_face": "each element's outermost atom lies at a depth of 0.0 Å for O and 0.1 Å for Pb", "note": "The lattice lengths are the unstrained crystal's, and the bare levels the strained film's.", "hse06_gap_eV": 1.74, "r2scan_rvv10_gap_without_spin_orbit_coupling_eV": 1.23, "spin_orbit_coupling_included": true, "bare_ionisation_energy_eV": 5.56, "bare_electron_affinity_eV": 3.82}, "fit": "2 cells of Pb₃O₄(110) on 2 of Pd₃P₂S₈(0001), with [001] along [11-20], in 81.6 Å² and 190 atoms; the film is strained by −0.2% and −0.9% in the plane and +0.8% along its normal", "values": {"valence_offset_eV": 1.27, "conduction_offset_eV": 0.49, "work_of_separation_J_per_m2": 0.15, "shortest_distance_across_A": 2.84, "interface_dipole_eV": -0.18, "alignment": "staggered (type II), with the lower conduction edge in Pd₃P₂S₈ and the higher valence edge in Pb₃O₄"}, "standard_errors": {}, "definitions": {"valence_offset_eV": "The film's valence edge less the substrate's.", "conduction_offset_eV": "The film's conduction edge less the substrate's.", "work_of_separation_J_per_m2": "The energy to part the interface into two relaxed slabs, with the film still strained.", "shortest_distance_across_A": "The shortest distance between an atom of the substrate and one of the film.", "interface_dipole_eV": "How far joining raises the film's levels against the substrate's, from where a common vacuum level puts them."}, "search": ["the learned potential PET-MAD, with D3's dispersion, relaxed 32 placings, and has a work of separation of 0.16 J/m² for this one", "Pd₃P₂S₈ ends, before relaxing and in one cell of its face, in S, P at 1.9 Å, S₃ at 3.0 Å", "Pb₃O₄ ends, before relaxing and in one cell of its face, in Pb₂O, O at 0.5 Å, O₂ at 1.6 Å, Pb₂O at 2.0 Å"], "other_endings": [], "bonding": "shortest distance across 2.84 Å (O–S, the film's atom first); contacts within 1.17 times their covalent radii and 0.7 Å of both atoms' shortest: none", "structure": {"cell_A": [[6.863, 0.0, 0.0], [0.0, 11.887, 0.0], [0.0, 0.0, 60.48]], "symbols": "S P S S S Pd Pd Pd S S S P S S P S S S Pd Pd Pd S S S P S S P S S S Pd Pd Pd S S S P S S P S S S Pd Pd Pd S S S P S S P S S S Pd Pd Pd S S S P S S P S S S Pd Pd Pd S S S P S O Pb Pb O O O Pb Pb O O O Pb Pb O O Pb Pb O O O Pb Pb O O O Pb Pb O O Pb Pb O O O Pb Pb O O O Pb Pb O O Pb Pb O O O Pb Pb O O O Pb Pb O O Pb Pb O O O Pb Pb O O O Pb Pb O O Pb Pb O O O Pb Pb O O O Pb Pb O O Pb Pb O O O Pb Pb O O O Pb Pb O O Pb Pb O O O Pb Pb O O O Pb Pb O", "substrate_atoms": 78, "positions_from_the_learned_potential_A": [[3.43, 1.98, 7.26], [3.43, 1.99, 9.15], [3.43, 3.82, 10.22], [1.84, 1.07, 10.22], [5.02, 1.07, 10.22], [5.15, 2.98, 11.58], [1.71, 2.98, 11.58], [6.86, 5.94, 11.58], [0.0, 2.13, 12.93], [1.58, 4.88, 12.93], [5.28, 4.88, 12.93], [-0.0, 3.96, 13.99], [3.43, 1.98, 14.52], [-0.0, 3.96, 15.9], [3.43, 1.98, 16.42], [3.43, 3.81, 17.48], [1.85, 1.07, 17.48], [5.02, 1.07, 17.48], [5.15, 2.97, 18.84], [1.72, 2.97, 18.84], [-0.0, 5.94, 18.84], [-0.0, 2.13, 20.2], [1.59, 4.88, 20.2], [5.28, 4.88, 20.2], [-0.0, 3.96, 21.25], [3.43, 1.98, 21.78], [-0.0, 3.96, 23.16], [3.43, 1.98, 23.68], [3.43, 3.81, 24.74], [1.84, 1.06, 24.73], [5.02, 1.05, 24.74], [5.14, 2.96, 26.09], [1.71, 2.96, 26.09], [6.86, 5.95, 26.09], [6.86, 2.12, 27.45], [1.58, 4.87, 27.43], [5.27, 4.87, 27.43], [6.86, 3.96, 28.5], [6.85, 4.11, 30.39], [6.86, 7.92, 7.26], [0.0, 7.93, 9.15], [0.0, 9.76, 10.22], [5.27, 7.01, 10.22], [1.59, 7.01, 10.22], [1.72, 8.92, 11.58], [5.14, 8.92, 11.58], [3.43, 0.0, 11.58], [3.43, 8.07, 12.93], [5.02, 10.82, 12.93], [1.84, 10.82, 12.93], [3.43, 9.91, 13.99], [-0.0, 7.92, 14.52], [3.43, 9.91, 15.9], [-0.0, 7.92, 16.42], [6.86, 9.76, 17.48], [5.28, 7.01, 17.48], [1.59, 7.01, 17.48], [1.72, 8.92, 18.84], [5.15, 8.92, 18.84], [3.43, 0.0, 18.84], [3.43, 8.07, 20.2], [5.02, 10.82, 20.2], [1.85, 10.82, 20.2], [3.43, 9.91, 21.25], [-0.0, 7.92, 21.78], [3.43, 9.91, 23.16], [-0.0, 7.92, 23.68], [0.0, 9.76, 24.75], [5.27, 7.02, 24.75], [1.59, 7.01, 24.75], [1.71, 8.91, 26.11], [5.15, 8.92, 26.11], [3.43, 0.0, 26.09], [3.43, 8.08, 27.48], [5.02, 10.83, 27.45], [1.84, 10.83, 27.45], [3.43, 9.93, 28.52], [3.43, 10.0, 30.42], [3.46, 3.44, 53.22], [5.17, 7.88, 53.08], [5.17, 1.96, 53.02], [5.17, 10.27, 52.71], [5.17, 5.87, 51.75], [3.46, 8.23, 51.62], [3.46, 4.5, 51.39], [3.46, 10.43, 51.37], [3.45, 0.7, 51.1], [5.17, 3.12, 50.97], [5.17, 10.53, 49.91], [5.17, 7.02, 49.57], [5.17, 1.05, 49.55], [3.46, 5.44, 49.44], [3.45, 11.55, 47.63], [5.16, 4.07, 47.49], [5.17, 9.99, 47.45], [5.17, 6.5, 47.12], [5.16, 1.99, 46.1], [3.45, 4.45, 45.96], [3.45, 0.64, 45.7], [3.45, 6.59, 45.7], [3.45, 8.72, 45.44], [5.17, 11.18, 45.29], [5.17, 6.68, 44.27], [5.17, 3.19, 43.95], [5.17, 9.12, 43.9], [3.45, 1.63, 43.77], [3.45, 7.72, 41.98], [5.16, 0.24, 41.84], [5.17, 6.16, 41.8], [5.17, 2.67, 41.47], [5.16, 10.06, 40.45], [3.45, 0.63, 40.31], [3.45, 8.71, 40.05], [3.45, 2.76, 40.05], [3.45, 4.9, 39.79], [5.17, 7.36, 39.64], [5.17, 2.85, 38.62], [5.17, 11.25, 38.3], [5.17, 5.29, 38.25], [3.45, 9.69, 38.12], [3.46, 3.91, 36.3], [5.17, 8.31, 36.19], [5.17, 2.34, 36.15], [5.17, 10.73, 35.85], [5.16, 6.25, 34.8], [3.45, 8.69, 34.65], [3.46, 4.87, 34.35], [3.45, 10.85, 34.4], [3.45, 1.15, 34.15], [5.18, 3.5, 34.0], [5.17, 10.99, 33.06], [5.18, 7.43, 32.72], [5.16, 1.48, 32.64], [3.46, 5.94, 32.52], [0.03, 3.44, 53.22], [1.74, 7.88, 53.08], [1.74, 1.96, 53.02], [1.74, 10.27, 52.71], [1.74, 5.87, 51.75], [0.03, 8.23, 51.62], [0.02, 4.5, 51.39], [0.02, 10.43, 51.37], [0.02, 0.7, 51.1], [1.74, 3.12, 50.97], [1.74, 10.53, 49.91], [1.74, 7.02, 49.57], [1.74, 1.05, 49.55], [0.02, 5.44, 49.44], [0.02, 11.55, 47.63], [1.73, 4.07, 47.49], [1.73, 9.99, 47.45], [1.73, 6.5, 47.12], [1.73, 1.99, 46.1], [0.02, 4.45, 45.96], [0.02, 0.64, 45.7], [0.02, 6.59, 45.7], [0.02, 8.72, 45.44], [1.74, 11.18, 45.29], [1.73, 6.68, 44.27], [1.74, 3.19, 43.95], [1.74, 9.12, 43.9], [0.02, 1.63, 43.77], [0.02, 7.72, 41.98], [1.73, 0.24, 41.84], [1.73, 6.16, 41.8], [1.73, 2.67, 41.47], [1.73, 10.06, 40.45], [0.02, 0.63, 40.31], [0.02, 8.71, 40.05], [0.02, 2.76, 40.05], [0.02, 4.9, 39.79], [1.74, 7.36, 39.64], [1.73, 2.85, 38.62], [1.74, 11.25, 38.3], [1.74, 5.29, 38.25], [0.02, 9.69, 38.12], [0.02, 3.93, 36.32], [1.74, 8.31, 36.19], [1.74, 2.34, 36.15], [1.73, 10.73, 35.85], [1.76, 6.25, 34.8], [0.02, 8.68, 34.65], [0.03, 4.88, 34.39], [0.02, 10.84, 34.39], [0.02, 1.15, 34.11], [1.74, 3.5, 34.0], [1.74, 10.99, 33.06], [1.76, 7.42, 32.72], [1.74, 1.48, 32.65], [0.03, 5.96, 32.58]], "relaxed_positions_A": [[3.43, 1.98, 7.26], [3.43, 1.99, 9.15], [3.43, 3.82, 10.22], [1.84, 1.07, 10.22], [5.02, 1.07, 10.22], [5.15, 2.98, 11.58], [1.71, 2.98, 11.58], [6.86, 5.94, 11.58], [0.0, 2.13, 12.93], [1.58, 4.88, 12.93], [5.28, 4.88, 12.93], [0.0, 3.96, 13.99], [3.43, 1.98, 14.52], [0.0, 3.96, 15.9], [3.43, 1.98, 16.42], [3.43, 3.81, 17.48], [1.85, 1.07, 17.48], [5.02, 1.07, 17.48], [5.15, 2.97, 18.84], [1.72, 2.97, 18.84], [0.0, 5.94, 18.84], [0.0, 2.13, 20.2], [1.59, 4.88, 20.2], [5.28, 4.88, 20.2], [0.0, 3.96, 21.25], [3.43, 1.98, 21.78], [0.0, 3.96, 23.16], [3.43, 1.98, 23.68], [3.43, 3.81, 24.74], [1.84, 1.06, 24.73], [5.02, 1.06, 24.73], [5.15, 2.97, 26.1], [1.71, 2.97, 26.1], [6.86, 5.94, 26.09], [6.86, 2.13, 27.46], [1.59, 4.87, 27.45], [5.28, 4.87, 27.45], [6.86, 3.97, 28.53], [6.86, 4.1, 30.42], [6.86, 7.92, 7.26], [0.0, 7.93, 9.15], [0.0, 9.76, 10.22], [5.27, 7.01, 10.22], [1.59, 7.01, 10.22], [1.72, 8.92, 11.58], [5.14, 8.92, 11.58], [3.43, 0.0, 11.58], [3.43, 8.07, 12.93], [5.02, 10.82, 12.93], [1.84, 10.82, 12.93], [3.43, 9.91, 13.99], [0.0, 7.92, 14.52], [3.43, 9.91, 15.9], [0.0, 7.92, 16.42], [6.86, 9.76, 17.48], [5.28, 7.01, 17.48], [1.59, 7.01, 17.48], [1.72, 8.92, 18.84], [5.15, 8.92, 18.84], [3.43, 0.0, 18.84], [3.43, 8.07, 20.2], [5.02, 10.82, 20.2], [1.85, 10.82, 20.2], [3.43, 9.91, 21.25], [0.0, 7.92, 21.78], [3.43, 9.91, 23.16], [0.0, 7.92, 23.68], [0.0, 9.76, 24.75], [5.27, 7.01, 24.74], [1.59, 7.01, 24.74], [1.72, 8.92, 26.11], [5.15, 8.92, 26.11], [3.43, -0.0, 26.09], [3.43, 8.09, 27.49], [5.02, 10.83, 27.46], [1.84, 10.83, 27.46], [3.43, 9.94, 28.54], [3.43, 10.01, 30.44], [3.47, 3.46, 53.21], [5.18, 7.9, 53.07], [5.18, 1.98, 53.01], [5.18, 10.28, 52.7], [5.18, 5.89, 51.74], [3.46, 8.25, 51.61], [3.46, 4.52, 51.38], [3.46, 10.45, 51.36], [3.46, 0.71, 51.09], [5.18, 3.14, 50.96], [5.18, 10.55, 49.9], [5.18, 7.03, 49.57], [5.18, 1.07, 49.54], [3.46, 5.46, 49.44], [3.46, 11.57, 47.62], [5.17, 4.09, 47.48], [5.17, 10.01, 47.44], [5.17, 6.52, 47.12], [5.17, 2.01, 46.1], [3.46, 4.47, 45.95], [3.46, 0.66, 45.69], [3.46, 6.61, 45.69], [3.46, 8.74, 45.43], [5.17, 11.2, 45.29], [5.17, 6.7, 44.26], [5.17, 3.21, 43.94], [5.18, 9.14, 43.9], [3.46, 1.65, 43.76], [3.46, 7.74, 41.97], [5.17, 0.26, 41.83], [5.17, 6.18, 41.79], [5.17, 2.69, 41.47], [5.17, 10.07, 40.45], [3.46, 0.65, 40.3], [3.46, 8.73, 40.04], [3.46, 2.78, 40.04], [3.46, 4.92, 39.78], [5.17, 7.38, 39.64], [5.17, 2.87, 38.61], [5.17, 11.27, 38.29], [5.18, 5.31, 38.25], [3.46, 9.71, 38.11], [3.46, 3.9, 36.29], [5.17, 8.34, 36.22], [5.17, 2.35, 36.14], [5.17, 10.73, 35.84], [5.16, 6.25, 34.8], [3.46, 8.68, 34.66], [3.46, 4.86, 34.35], [3.45, 10.84, 34.4], [3.45, 1.13, 34.13], [5.18, 3.5, 33.99], [5.17, 10.98, 33.04], [5.17, 7.43, 32.77], [5.17, 1.46, 32.65], [3.46, 5.93, 32.53], [0.03, 3.46, 53.21], [1.75, 7.9, 53.07], [1.75, 1.98, 53.01], [1.75, 10.28, 52.7], [1.75, 5.89, 51.74], [0.03, 8.25, 51.61], [0.03, 4.52, 51.38], [0.03, 10.45, 51.36], [0.03, 0.71, 51.09], [1.75, 3.14, 50.96], [1.75, 10.55, 49.9], [1.75, 7.03, 49.57], [1.75, 1.07, 49.54], [0.03, 5.46, 49.44], [0.03, 11.57, 47.62], [1.74, 4.09, 47.48], [1.74, 10.01, 47.44], [1.74, 6.52, 47.12], [1.74, 2.01, 46.1], [0.02, 4.47, 45.95], [0.03, 0.66, 45.69], [0.02, 6.61, 45.69], [0.03, 8.74, 45.43], [1.74, 11.2, 45.29], [1.74, 6.7, 44.26], [1.74, 3.21, 43.94], [1.75, 9.14, 43.9], [0.03, 1.65, 43.76], [0.03, 7.74, 41.97], [1.74, 0.26, 41.83], [1.74, 6.18, 41.79], [1.74, 2.69, 41.47], [1.74, 10.07, 40.45], [0.02, 0.65, 40.3], [0.03, 8.73, 40.04], [0.02, 2.78, 40.04], [0.03, 4.92, 39.78], [1.74, 7.38, 39.64], [1.74, 2.87, 38.61], [1.74, 11.27, 38.29], [1.75, 5.31, 38.25], [0.03, 9.71, 38.11], [0.02, 3.92, 36.31], [1.74, 8.34, 36.22], [1.74, 2.35, 36.14], [1.74, 10.73, 35.84], [1.75, 6.25, 34.8], [0.02, 8.68, 34.66], [0.03, 4.88, 34.39], [0.02, 10.83, 34.38], [0.02, 1.13, 34.1], [1.73, 3.5, 33.99], [1.74, 10.98, 33.04], [1.75, 7.42, 32.77], [1.74, 1.46, 32.65], [0.03, 5.95, 32.57]], "largest_force_eV_per_A": 0.047}, "run_times": ["structure search with the learned potential PET-MAD and D3 (190 atoms): 490 s on 16 vCPUs (AMD EPYC).", "r²SCAN+rVV10 potentials and edges of a bulk crystal in our DFT code, 2 runs (13 to 14 atoms): 8 to 12 s each on 16 vCPUs (AMD EPYC, Intel Xeon).", "HSE06 band edges of a bulk crystal in our DFT code, 2 runs (13 to 14 atoms): 11 to 12 s each on 16 vCPUs (AMD EPYC, Intel Xeon).", "r²SCAN+rVV10 relaxation of a slab in our DFT code, 3 runs (78 to 190 atoms): 40 to 430 s each on 16 vCPUs (AMD EPYC).", "r²SCAN+rVV10 single point of a slab in our DFT code, 3 runs (78 to 190 atoms): 55 to 269 s each on 16 vCPUs (AMD EPYC, Intel Xeon)."]}